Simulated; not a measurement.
{"series": "Competing phases: a (hkl) superlattice of anatase TiO₂ and SnO₂, with 2 and 1 planes of cations in turn, stress-free", "what_changes": "the layers' plane", "about": "These values are gathered from the members' own records, and the series may have further members that aren't given here. A pair of members is compared in the methods that have both. The methods disagree on it if two put it in opposite orders, each by more than any stated margin, and it's otherwise too close to tell if one is within that margin. Signs are counted likewise. A percentage is null where the mean size is within the margin. Agreement between methods doesn't show that they're right.", "quantities": [{"quantity": "its energy over the compounds into which it could split, in meV per formula unit", "methods_and_checks": ["DFT in VASP at 0 K, in small ordered cells, from structures that the learned potential PET-MAD proposed. Each functional has its own relaxations, but for HSE06, which is on the r²SCAN+rVV10 structures. For such cells it has no check against measurements."], "members": [{"member": "(001)", "r²SCAN+rVV10": 184.5, "PBEsol": 152.7, "LDA": 173.6, "HSE06": 151.0}, {"member": "(100)", "r²SCAN+rVV10": 184.3, "PBEsol": 158.5, "LDA": 179.7, "HSE06": 150.8}], "agreement": {"margin": 1.5, "all methods": {"on_each_member's_sign": {"agree": 2, "disagree": 0}, "on_each_pair's_order": {"agree": 0, "disagree": 0, "too_close_to_tell": 1}}, "PBEsol against r²SCAN+rVV10": {"on_each_member's_sign": {"agree": 2, "disagree": 0}, "on_each_pair's_order": {"agree": 0, "disagree": 0, "too_close_to_tell": 1}, "mean_difference": -28.8, "mean_absolute_difference_as_percent_of_the_mean_size": 15.6, "mean_absolute_difference_in_changes_between_members_as_percent_of_their_mean_size": null}, "LDA against r²SCAN+rVV10": {"on_each_member's_sign": {"agree": 2, "disagree": 0}, "on_each_pair's_order": {"agree": 0, "disagree": 0, "too_close_to_tell": 1}, "mean_difference": -7.75, "mean_absolute_difference_as_percent_of_the_mean_size": 4.2, "mean_absolute_difference_in_changes_between_members_as_percent_of_their_mean_size": null}, "HSE06 against r²SCAN+rVV10": {"on_each_member's_sign": {"agree": 2, "disagree": 0}, "on_each_pair's_order": {"agree": 0, "disagree": 0, "too_close_to_tell": 1}, "mean_difference": -33.5, "mean_absolute_difference_as_percent_of_the_mean_size": 18.2, "mean_absolute_difference_in_changes_between_members_as_percent_of_their_mean_size": null}}}]}